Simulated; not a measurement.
{"material": "amorphous As₃₀Ge₁₉S₃₆.₂Se₁₄.₈", "family": "chalcogenide glasses", "design": {"Ge": 19, "As": 30, "Sb": 0, "Si": 0, "Ga": 0, "chalcogens": {"S": 71, "Se": 29}}, "nominal_atomic_percent": {"As": 30, "Ge": 19, "S": 36.21, "Se": 14.79}, "method": "One small cell of this glass, which a learned potential quenched from the melt. r²SCAN-D3 in the DFT code relaxed the atoms without spin, in a cell whose volume the potential had set, and HSE06 was run on the result. A gap lies between a cell's highest filled and lowest empty levels at Γ. The gap without tail states leaves about four orbitals per hundred atoms out of each band. The formation energy is from the elements' crystals, with no correction. The quench is many orders of magnitude faster than any real melt's, and the glass has no hydrogen or pores, so a deposited film may be denser or lighter. This composition may crystallise or unmix when it is really melted. In tests r²SCAN-D3 lowered the potential's resting cells by 20 to 75 meV/atom, so the potential's structures are approximate.", "check_against_measurements": "None of these values has been checked against measurements.", "atoms_in_the_cell": {"As": 24, "Ge": 15, "S": 29, "Se": 12}, "shows_crystalline_order": false, "formation_energy_ev_per_atom": -0.106, "r2scan_gap_ev": 0.601, "r2scan_gap_without_tail_states_ev": 1.496, "hse06_gap_ev": 0.891, "hse06_gap_without_tail_states_ev": 1.971, "relaxation": {"converged": true, "steps": 13, "energy_change_ev": -1.939, "largest_force_left_ev_per_angstrom": 0.056}, "structure_from_the_learned_potential": {"cubic_cell_side_angstrom": 13.167, "positions_angstrom": {"As": [[2.184, 1.334, 11.155], [4.801, 4.253, 6.719], [3.583, 1.488, 9.112], [4.245, 8.33, 8.471], [3.594, 4.856, 8.833], [7.277, 0.449, 1.016], [12.26, 8.569, 6.774], [8.683, 3.166, 8.369], [6.791, 2.173, 11.267], [6.673, 4.372, 12.531], [10.863, 11.906, 10.93], [0.594, 9.629, 10.062], [7.601, 8.703, 1.377], [2.482, 11.18, 10.383], [8.256, 9.591, 11.956], [4.485, 10.512, 7.199], [5.584, 6.543, 6.052], [3.277, 7.455, 6.329], [8.24, 4.722, 4.881], [8.959, 11.896, 12.585], [1.868, 3.159, 8.355], [10.316, 9.546, 10.376], [0.496, 3.004, 10.437], [1.215, 4.841, 11.985]], "Ge": [[2.829, 8.38, 12.51], [12.478, 4.22, 1.347], [10.285, 11.097, 1.336], [7.61, 5.393, 2.529], [12.081, 0.945, 2.11], [9.882, 0.13, 9.153], [0.518, 11.231, 0.98], [4.403, 6.311, 0.797], [10.985, 5.512, 7.222], [7.524, 10.883, 8.678], [11.732, 7.124, 3.395], [4.107, 3.821, 3.149], [4.816, 0.6, 3.442], [10.214, 2.415, 6.546], [1.805, 0.159, 3.53]], "S": [[10.617, 12.644, 2.919], [9.357, 5.284, 8.735], [12.543, 6.789, 8.156], [10.918, 2.632, 1.235], [2.35, 7.164, 1.174], [9.452, 9.807, 8.337], [1.725, 7.733, 10.649], [5.693, 0.713, 12.563], [11.991, 9.828, 0.565], [0.981, 12.834, 10.202], [6.194, 7.266, 8.114], [0.161, 1.632, 3.848], [4.469, 4.253, 13.083], [5.87, 2.497, 3.938], [7.603, 3.56, 1.243], [4.917, 3.155, 9.878], [8.819, 6.802, 1.259], [12.074, 3.627, 6.743], [13.148, 0.12, 0.327], [10.106, 2.244, 9.899], [0.196, 7.813, 4.987], [7.66, 13.088, 8.96], [5.437, 6.196, 2.836], [6.653, 10.559, 6.653], [3.184, 0.827, 1.884], [12.682, 4.998, 3.395], [9.398, 2.806, 4.478], [5.022, 7.819, 12.441], [9.041, 9.809, 2.673]], "Se": [[3.4, 0.075, 5.29], [1.445, 3.394, 0.74], [9.869, 6.532, 5.32], [2.91, 4.244, 5.266], [0.982, 9.849, 7.7], [2.642, 10.79, 12.902], [6.345, 10.08, 10.565], [1.002, 11.113, 3.268], [6.271, 12.104, 2.557], [3.796, 9.451, 5.157], [12.214, 5.689, 12.673], [10.752, 0.125, 6.928]]}}, "structure_relaxed_by_dft": {"cubic_cell_side_angstrom": 13.167, "positions_angstrom": {"As": [[2.684, 1.376, 11.257], [4.443, 4.317, 6.628], [4.021, 1.781, 9.195], [4.208, 8.411, 8.526], [3.25, 4.968, 8.665], [7.471, 0.306, 0.927], [12.368, 8.777, 6.552], [8.363, 3.325, 8.302], [6.849, 1.712, 11.61], [6.677, 4.028, 12.51], [10.906, 12.3, 11.005], [0.706, 9.76, 10.104], [7.406, 8.981, 1.442], [2.862, 11.005, 10.502], [8.575, 9.355, 11.823], [4.559, 10.619, 7.293], [5.527, 6.525, 6.119], [3.295, 7.602, 6.335], [8.139, 4.786, 4.866], [8.932, 11.754, 12.536], [1.95, 2.896, 8.267], [10.621, 10.005, 10.185], [0.694, 2.631, 10.425], [1.205, 4.584, 11.846]], "Ge": [[2.725, 8.054, 12.539], [12.412, 4.138, 1.19], [10.306, 11.002, 1.276], [7.483, 5.41, 2.458], [12.237, 0.818, 2.006], [9.708, 0.402, 9.266], [0.576, 11.094, 1.015], [4.326, 5.967, 0.756], [10.678, 5.829, 7.181], [7.675, 10.887, 8.547], [11.765, 7.136, 3.351], [3.679, 3.862, 3.159], [4.934, 0.74, 3.583], [10.09, 2.662, 6.62], [1.97, 13.163, 3.556]], "S": [[10.859, 12.478, 2.85], [8.925, 5.475, 8.529], [11.946, 7.296, 8.243], [10.96, 2.396, 1.172], [2.258, 6.807, 1.151], [9.718, 10.158, 8.156], [1.433, 7.69, 10.772], [5.606, 0.373, 12.942], [12.088, 9.758, 0.436], [1.597, 12.794, 10.271], [6.101, 7.233, 8.188], [0.293, 1.474, 3.755], [4.52, 3.866, 0.086], [5.595, 2.795, 3.985], [7.775, 3.555, 1.266], [4.87, 3.798, 9.798], [8.395, 6.943, 1.133], [11.874, 4.01, 6.87], [0.336, 0.011, 0.328], [9.682, 2.518, 9.985], [0.202, 7.426, 5.103], [7.536, 13.075, 8.986], [5.296, 6.09, 2.796], [6.693, 10.454, 6.615], [3.352, 0.653, 1.952], [12.585, 4.973, 3.22], [9.403, 2.947, 4.481], [4.861, 7.418, 12.287], [9.072, 9.827, 2.683]], "Se": [[3.425, 0.135, 5.392], [1.353, 3.224, 0.667], [9.687, 6.725, 5.162], [2.584, 4.658, 5.179], [1.187, 9.766, 7.741], [2.741, 10.468, 13.027], [6.682, 9.774, 10.425], [1.206, 10.889, 3.262], [6.734, 12.495, 3.193], [3.712, 9.742, 5.24], [12.139, 5.438, 12.413], [10.764, 0.437, 7.092]]}}, "run_times": ["a learned potential's quench at 0.5 K/ps in LAMMPS, 4 melts to a run, 4 runs (399 to 400 atoms): 4,673 to 6,244 s each on 4 vCPUs (AMD EPYC, Intel Xeon).", "a learned potential's quench of 6 small cells in LAMMPS (80 atoms): 325 s on 4 vCPUs (AMD EPYC).", "r²SCAN-D3 relaxation, 6 runs (79 to 81 atoms): 77 to 177 s each on 16 vCPUs (AMD EPYC, Intel Xeon).", "r²SCAN-D3 single point, 6 runs (79 to 81 atoms): 8 to 22 s each on 16 vCPUs (AMD EPYC, Intel Xeon).", "HSE06 single point, 6 runs (79 to 81 atoms): 23 to 53 s each on 16 vCPUs (AMD EPYC, Intel Xeon)."]}